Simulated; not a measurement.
{"formula": "Y8S7", "space_group": "Fm-3m", "property": "plasma frequency and Fermi velocity", "method": {"name": "r²SCAN", "program": "The DFT code and BoltzTraP2 26.3.1", "known_error": "In our tests on 28 metals, its plasma frequencies missed the measured ones by 13% in the median and were mostly too high, most of all in the magnets Fe and FeSn, at 1.7 and 2.6 times the measured."}, "notes": ["BoltzTraP2 interpolated the bands from 413 irreducible k-points. The sums over the Fermi surface are at 300 K, without spin–orbit coupling. The plasma frequency is Drude's, unscreened. All electrons are taken to have one mean free path λ, which isn't calculated. Correlations that make electrons heavier are left out."], "values": {"plasma_frequency_eV": 3.14, "rms_fermi_velocity_1e5_m_per_s": 3.79, "resistivity_times_mean_free_path_1e-16_ohm_m2": 21.7}, "structure": {"cell": {"a": 11.004}, "sites": [["Y", "8c", 0.25, 0.25, 0.25], ["Y", "24e", 0.2471, 0, 0], ["S", "4a", 0, 0, 0], ["S", "24d", 0, 0.25, 0.25]], "relaxed_in": "r²SCAN", "starting_structure": "a guess, made by putting other elements into another crystal's structure, and relaxing or resizing it with learned potentials"}, "ground_state": {"method": "r²SCAN", "program": "dft", "energy_above_hull_meV_per_atom": 2, "magnetic_order": "none"}, "notes_on_the_results": {"notes": ["On their own k-mesh, these sums have 0.58 states per eV and atom at the Fermi level."]}, "run_times": {"this_property": ["r²SCAN single point with band energies, 2 runs (15 atoms, 5×5×5 k-mesh): 13 s (bands at 16 k-points) and 15 s (bands at 35 k-points) on 4 vCPUs (AMD EPYC).", "r²SCAN single point with band energies, 7 runs (15 atoms, 5×5×5 k-mesh): from 12 s (bands at 72 k-points) to 20 s (bands at 320 k-points) on 16 vCPUs (AMD EPYC), summing to 1.9 min.", "BoltzTraP2, band interpolation and Boltzmann transport, 5 runs (15 atoms, 5 bands): from 4 s (16 irreducible k-points) to 7 s (413 irreducible k-points) on 4 vCPUs (AMD EPYC), summing to 25 s.", "Together these used 34 vCPU-minutes."]}}